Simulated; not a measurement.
{"series": "Adsorption of H2S and the thiols, RSH, on hydroxylated monoclinic ZrO₂(-111), with 4.5 bridging OH per nm², beyond DFT", "what_changes": "the group R", "about": "These values are gathered from the members' own records, and the series may have further members that aren't given here. A pair of members is compared in the methods that have both. The methods disagree on it if two put it in opposite orders, each by more than any stated margin, and it's otherwise too close to tell if one is within that margin. Signs are counted likewise. A percentage is null where the mean size is within the margin. Agreement between methods doesn't show that they're right.", "quantities": [{"quantity": "adsorption energy, in eV", "methods_and_checks": ["Plane-wave PAW DFT, with one adsorbate in a periodic slab's cell. A learned potential proposed the poses, r²SCAN+rVV10 relaxed the best, and the other functionals took its lowest structure, which they relaxed again on metals and left as it was elsewhere, so another form may be lower in them. Each value is for the lowest structure found in which the adsorbate stays whole, counted from the clean slab and the free adsorbate, and is negative for binding. A member that reacted in every start, or in effect in its lowest structure, is missing. Reactions weren't searched for and no barrier was calculated, so a member with no remark on a lower product may be only metastable too. Members can also differ in their cell, as each one's coverage shows, and unlike surfaces in their slab's thickness and in how fully they're ended. The methods beyond DFT are single points on r²SCAN+rVV10's structures. The RPA takes the whole slab and PBEsol's orbitals, and rSE adds renormalised single excitations. A CCSD(T)-corrected value is RPA+rSE's on the slab, or failing that r²SCAN+rVV10's, plus CCSD(T)'s difference from it on a capped cluster."], "members": [{"member": "H2S", "note": "0.8 per nm²; S bonded to the surface's Zr at 2.92 Å, hydrogen-bonded; the search also met a lower product of a reaction, at -1.19 eV in r²SCAN+rVV10; in r²SCAN+rVV10 its class is unchecked against measurements; in RPA+rSE its class is unchecked against measurements", "RPA+rSE": -0.72, "RPA": -0.59, "r²SCAN+rVV10": -0.72, "rev-vdW-DF2": -0.63, "RPBE-D3": -0.61, "HSE06-D3": -0.79, "ωB97M-V": -0.71}, {"member": "EtSH", "note": "0.8 per nm²; S bonded to the surface's Zr at 2.90 Å, hydrogen-bonded; the search also met a lower product of a reaction, at -1.35 eV in r²SCAN+rVV10; in r²SCAN+rVV10 its class is unchecked against measurements; in RPA+rSE its class is unchecked against measurements", "RPA+rSE": -0.94, "RPA": -0.77, "r²SCAN+rVV10": -0.92, "rev-vdW-DF2": -0.81, "RPBE-D3": -0.82, "HSE06-D3": -1.05, "ωB97M-V": -0.94}], "agreement": {"margin": 0.05, "all methods": {"on_each_member's_sign": {"agree": 2, "disagree": 0}, "on_each_pair's_order": {"agree": 1, "disagree": 0}}, "RPA against RPA+rSE": {"on_each_member's_sign": {"agree": 2, "disagree": 0}, "on_each_pair's_order": {"agree": 1, "disagree": 0}, "mean_difference": 0.15, "mean_absolute_difference_as_percent_of_the_mean_size": 18.1, "mean_absolute_difference_in_changes_between_members_as_percent_of_their_mean_size": 18.2}, "r²SCAN+rVV10 against RPA+rSE": {"on_each_member's_sign": {"agree": 2, "disagree": 0}, "on_each_pair's_order": {"agree": 1, "disagree": 0}, "mean_difference": 0.01, "mean_absolute_difference_as_percent_of_the_mean_size": 1.2, "mean_absolute_difference_in_changes_between_members_as_percent_of_their_mean_size": 9.1}, "rev-vdW-DF2 against RPA+rSE": {"on_each_member's_sign": {"agree": 2, "disagree": 0}, "on_each_pair's_order": {"agree": 1, "disagree": 0}, "mean_difference": 0.11, "mean_absolute_difference_as_percent_of_the_mean_size": 13.3, "mean_absolute_difference_in_changes_between_members_as_percent_of_their_mean_size": 18.2}, "RPBE-D3 against RPA+rSE": {"on_each_member's_sign": {"agree": 2, "disagree": 0}, "on_each_pair's_order": {"agree": 1, "disagree": 0}, "mean_difference": 0.115, "mean_absolute_difference_as_percent_of_the_mean_size": 13.9, "mean_absolute_difference_in_changes_between_members_as_percent_of_their_mean_size": 4.5}, "HSE06-D3 against RPA+rSE": {"on_each_member's_sign": {"agree": 2, "disagree": 0}, "on_each_pair's_order": {"agree": 1, "disagree": 0}, "mean_difference": -0.09, "mean_absolute_difference_as_percent_of_the_mean_size": 10.8, "mean_absolute_difference_in_changes_between_members_as_percent_of_their_mean_size": 18.2}, "ωB97M-V against RPA+rSE": {"on_each_member's_sign": {"agree": 2, "disagree": 0}, "on_each_pair's_order": {"agree": 1, "disagree": 0}, "mean_difference": 0.005, "mean_absolute_difference_as_percent_of_the_mean_size": 0.6, "mean_absolute_difference_in_changes_between_members_as_percent_of_their_mean_size": 4.5}}}]}